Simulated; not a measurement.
{"material": "Fddd RuGa₂(111) on P6₃/m Si₃N₄(10-10)", "family": "junctions of semiconductors and insulators", "design": {"substrate": "Si3N4", "film": "RuGa2", "fit": 1}, "method": "One abrupt interface between two stoichiometric slabs in vacuum, at 0 K, with the film strained to the substrate. Indices are on the axes of each space group's standard setting. Each crystal was relaxed beforehand in r²SCAN+rVV10 in VASP. The learned potential PET-MAD ranked its faces and endings, and with D3 chose the arrangement, and but for magnetic metals and some other magnets set the film's thinning and inner displacements and each slab's far face, which DFT holds as they are. r²SCAN+rVV10 in our DFT code (PAW, 480 eV, dipole correction) relaxed up to 6 Å on each side of the interface, and the same atoms of each slab alone, for up to three pairs of endings. The values are those of the pair with the highest work of separation less the cost of its two cuts, which is the potential's less what the bare slabs gain in DFT. Band edges are those of the unstrained bulk crystals in HSE06, plus any spin–orbit shift from r²SCAN in VASP, lined up by the atoms' potentials in each slab's middle, and followed to the interface along any field there.", "check_against_measurements": {"summary": "The valence offsets were compared with published measurements on 103 pairs, whatever face was measured, and the conduction offsets on 40, many of them derived from measured gaps. They were 0.91 and 0.93 eV off (root mean square). Half of the valence offsets were within 0.38 eV, but 19 missed by over 1 eV, and the worst by 3.9 eV. Sorted afterwards, those with a face that is said to be made neutral by a partly filled plane, or with a warning of a field, did no better than predicting no change, and those with a gap of over 6 eV were about 1.2 eV off. The work and the dipole are unchecked. About a fifth of the library was added after this comparison: most of its magnets, ordered alloys and semimetals, every crystal of over 24 atoms, and those with Pr, Nd or a noble gas.", "properties": {"valence offset": {"bar": "missed, with a mean error in a change of 0.92 eV, against a bar of 0.35 and 1.76 for predicting no change", "least_change_taken_as_resolved": "0.95 eV"}, "conduction offset": {"bar": "missed, with a mean error in a change of 0.70 eV, against a bar of 0.35 and 1.42 for predicting no change", "least_change_taken_as_resolved": "0.95 eV"}}}, "warnings": ["Nothing tests how far the two crystals would react in time, or whether this interface could be grown. Other faces, endings or oxygen contents can give very different values."], "caution": "Some of these results are doubtful; see the notes after them.", "substrate": {"formula": "Si3N4", "space_group": "P6_3/m", "lattice_lengths_A": [7.597, 7.597, 2.903], "face": "(10-10)", "cells_in_the_ending": 1, "outer_planes_before_relaxing": "Si, N₃ at 0.6 Å, Si at 1.1 Å, Si at 1.5 Å", "on_the_relaxed_bare_face": "each element's outermost atom lies at a depth of 0.0 Å for N and 0.1 Å for Si", "hse06_gap_eV": 5.79, "r2scan_rvv10_gap_without_spin_orbit_coupling_eV": 4.97, "spin_orbit_coupling_included": false, "bare_ionisation_energy_eV": 7.53, "bare_electron_affinity_eV": 1.74}, "film": {"formula": "RuGa2", "space_group": "Fddd", "lattice_lengths_A": [4.714, 8.158, 8.668], "face": "(111)", "cells_in_the_ending": 1, "outer_planes_before_relaxing": "Ga, RuGa at 1.1 Å, RuGa at 2.3 Å", "on_the_relaxed_bare_face": "each element's outermost atom lies at a depth of 0.0 Å for Ga and 1.0 Å for Ru", "note": "The lattice lengths are the unstrained crystal's, and the bare levels the strained film's.", "hse06_gap_eV": 0.59, "r2scan_rvv10_gap_without_spin_orbit_coupling_eV": 0.28, "spin_orbit_coupling_included": true, "bare_ionisation_energy_eV": 4.21, "bare_electron_affinity_eV": 3.62}, "fit": "2 cells of RuGa₂(111) on 2 of Si₃N₄(10-10), with [01-1] along [0001], in 44.1 Å² and 156 atoms; the film is strained by +1.6% and −3.8% in the plane and +1.2% along its normal", "values": {"valence_offset_eV": 2.43, "conduction_offset_eV": -2.77, "work_of_separation_J_per_m2": 2.31, "shortest_distance_across_A": 1.92, "interface_dipole_eV": -0.89, "alignment": "straddling (type I), with the lower conduction edge in RuGa₂ and the higher valence edge in RuGa₂"}, "standard_errors": {}, "definitions": {"valence_offset_eV": "The film's valence edge less the substrate's.", "conduction_offset_eV": "The film's conduction edge less the substrate's.", "work_of_separation_J_per_m2": "The energy to part the interface into two relaxed slabs, with the film still strained.", "shortest_distance_across_A": "The shortest distance between an atom of the substrate and one of the film.", "interface_dipole_eV": "How far joining raises the film's levels against the substrate's, from where a common vacuum level puts them."}, "search": ["the learned potential PET-MAD, with D3's dispersion, relaxed 32 placings, and has a work of separation of 2.43 J/m² for this one", "Si₃N₄ ends, before relaxing and in one cell of its face, in Si, N₃ at 0.6 Å, Si at 1.1 Å, Si at 1.5 Å", "RuGa₂ ends, before relaxing and in one cell of its face, in Ga, RuGa at 1.1 Å, RuGa at 2.3 Å"], "other_endings": [], "bonding": "shortest distance across 1.92 Å (Ga–N, the film's atom first); contacts within 1.17 times their covalent radii and 0.7 Å of both atoms' shortest: Ga–N 6.8 per nm² at 1.92–2.11 Å, Ru–Si 4.5 per nm² at 2.42–2.82 Å, Ga–Si 2.3 per nm² at 2.68 Å", "structure": {"cell_A": [[5.805, 0.0, 0.0], [0.0, 7.597, 0.0], [0.0, 0.0, 56.0]], "symbols": "Si N N N Si Si N N Si Si N N N Si Si N N N Si Si N N Si Si N N N Si Si N N N Si Si N N Si Si N N N Si Si N N N Si Si N N Si Si N N N Si Si N N N Si Si N N Si Si N N N Si Si N N N Si Si N N Si Si N N N Si Ga Ga Ru Ru Ga Ga Ga Ga Ru Ru Ga Ga Ga Ga Ru Ru Ga Ga Ga Ga Ru Ru Ga Ga Ga Ga Ru Ru Ga Ga Ga Ga Ru Ru Ga Ga Ga Ga Ru Ru Ga Ga Ga Ga Ru Ru Ga Ga Ga Ga Ru Ru Ga Ga Ga Ga Ru Ru Ga Ga Ga Ga Ru Ru Ga Ga Ga Ga Ru Ru Ga Ga", "substrate_atoms": 84, "positions_from_the_learned_potential_A": [[0.72, 7.37, 7.51], [2.18, 3.79, 7.33], [2.18, 6.57, 7.45], [0.73, 1.39, 7.63], [2.18, 2.33, 8.04], [2.18, 5.01, 8.41], [0.73, 5.27, 9.36], [2.18, 2.35, 9.79], [0.73, 2.41, 10.74], [0.72, 5.4, 11.1], [2.18, 6.23, 11.54], [0.73, 1.01, 11.76], [0.73, 3.8, 11.76], [2.18, 0.22, 12.25], [0.73, 3.58, 13.48], [2.18, 7.6, 13.96], [2.18, 2.78, 13.98], [0.73, 5.17, 14.18], [2.18, 6.0, 14.63], [2.18, 1.38, 15.01], [0.73, 1.41, 15.95], [2.18, 6.19, 16.36], [0.73, 6.22, 17.31], [0.73, 1.59, 17.68], [2.18, 2.43, 18.13], [0.73, 4.82, 18.33], [0.73, 0.0, 18.35], [2.18, 4.01, 18.83], [0.73, 7.38, 20.06], [2.18, 3.8, 20.56], [2.18, 6.58, 20.57], [0.72, 1.38, 20.72], [2.18, 2.19, 21.2], [2.18, 5.19, 21.59], [0.71, 5.29, 22.53], [2.17, 2.23, 22.92], [0.73, 2.25, 23.88], [0.73, 5.25, 24.25], [2.18, 6.05, 24.83], [0.75, 0.87, 25.05], [0.75, 3.67, 24.78], [2.28, 0.09, 25.51], [3.63, 7.37, 7.51], [5.08, 3.79, 7.33], [5.08, 6.57, 7.45], [3.63, 1.39, 7.63], [5.08, 2.33, 8.04], [5.08, 5.01, 8.41], [3.63, 5.27, 9.36], [5.08, 2.35, 9.79], [3.63, 2.41, 10.74], [3.63, 5.4, 11.1], [5.08, 6.23, 11.54], [3.63, 1.01, 11.76], [3.63, 3.8, 11.76], [5.08, 0.22, 12.25], [3.63, 3.58, 13.48], [5.08, 7.6, 13.96], [5.08, 2.78, 13.98], [3.63, 5.17, 14.18], [5.08, 6.0, 14.63], [5.08, 1.38, 15.01], [3.63, 1.41, 15.95], [5.08, 6.19, 16.36], [3.63, 6.22, 17.31], [3.63, 1.59, 17.68], [5.08, 2.43, 18.13], [3.63, 4.82, 18.33], [3.63, 0.0, 18.35], [5.08, 4.01, 18.83], [3.63, 7.38, 20.06], [5.08, 3.8, 20.55], [5.08, 6.58, 20.56], [3.63, 1.38, 20.72], [5.08, 2.19, 21.2], [5.08, 5.19, 21.58], [3.64, 5.23, 22.56], [5.09, 2.28, 22.92], [3.63, 2.29, 23.86], [3.62, 5.22, 24.29], [5.09, 6.0, 24.96], [3.65, 0.82, 24.74], [3.58, 3.63, 24.94], [5.02, 0.17, 25.62], [4.89, 2.46, 48.67], [2.01, 2.16, 48.19], [3.27, 4.22, 47.65], [0.34, 3.43, 46.6], [4.14, 1.92, 46.34], [4.35, 5.03, 45.55], [2.33, 3.56, 45.13], [5.29, 2.79, 44.24], [3.37, 1.26, 43.86], [3.41, 4.33, 42.99], [1.49, 2.8, 42.66], [4.46, 2.06, 41.76], [5.36, 4.39, 41.4], [2.52, 3.65, 40.5], [0.61, 2.12, 40.16], [3.54, 1.4, 39.25], [4.53, 3.66, 38.92], [1.69, 2.93, 38.03], [5.5, 1.46, 37.66], [2.66, 0.72, 36.76], [3.65, 2.98, 36.43], [0.78, 2.26, 35.52], [4.67, 0.72, 35.19], [4.73, 3.79, 34.29], [2.73, 2.32, 33.92], [5.7, 1.58, 33.02], [3.78, 0.05, 32.69], [3.82, 3.14, 31.87], [1.96, 1.61, 31.33], [4.83, 0.85, 30.55], [5.7, 3.14, 30.24], [2.92, 2.38, 28.66], [3.91, 4.7, 29.03], [4.01, 0.11, 27.82], [5.26, 2.24, 27.64], [2.08, 3.63, 26.15], [1.99, 6.26, 48.67], [4.92, 5.96, 48.19], [0.37, 0.42, 47.65], [3.25, 7.22, 46.6], [1.24, 5.72, 46.34], [1.45, 1.23, 45.55], [5.24, 7.36, 45.13], [2.39, 6.58, 44.24], [0.46, 5.05, 43.86], [0.51, 0.53, 42.99], [4.39, 6.59, 42.66], [1.56, 5.86, 41.76], [2.46, 0.59, 41.4], [5.42, 7.45, 40.5], [3.51, 5.92, 40.16], [0.64, 5.19, 39.25], [1.63, 7.46, 38.92], [4.6, 6.72, 38.03], [2.6, 5.25, 37.66], [5.56, 4.52, 36.76], [0.74, 6.78, 36.43], [3.68, 6.06, 35.52], [1.76, 4.52, 35.19], [1.83, 7.59, 34.29], [5.64, 6.12, 33.92], [2.79, 5.38, 33.02], [0.88, 3.84, 32.69], [0.92, 6.94, 31.83], [4.82, 5.39, 31.44], [1.99, 4.54, 30.58], [2.86, 6.94, 30.16], [0.04, 6.27, 29.29], [1.03, 0.89, 29.09], [1.01, 4.04, 28.2], [2.13, 6.16, 27.71], [5.08, 5.32, 26.94]], "relaxed_positions_A": [[0.72, 7.37, 7.51], [2.18, 3.79, 7.33], [2.18, 6.57, 7.45], [0.73, 1.39, 7.63], [2.18, 2.33, 8.04], [2.18, 5.01, 8.41], [0.73, 5.27, 9.36], [2.18, 2.35, 9.79], [0.73, 2.41, 10.74], [0.72, 5.4, 11.1], [2.18, 6.23, 11.54], [0.73, 1.01, 11.76], [0.73, 3.8, 11.76], [2.18, 0.22, 12.25], [0.73, 3.58, 13.48], [2.18, 7.6, 13.96], [2.18, 2.78, 13.98], [0.73, 5.17, 14.18], [2.18, 6.0, 14.63], [2.18, 1.38, 15.01], [0.73, 1.41, 15.95], [2.18, 6.19, 16.36], [0.73, 6.22, 17.31], [0.73, 1.59, 17.68], [2.18, 2.43, 18.13], [0.73, 4.82, 18.33], [0.73, 0.0, 18.35], [2.18, 4.01, 18.83], [0.73, 7.38, 20.06], [2.18, 3.8, 20.56], [2.18, 6.58, 20.57], [0.73, 1.38, 20.72], [2.18, 2.19, 21.2], [2.18, 5.19, 21.6], [0.72, 5.28, 22.54], [2.18, 2.24, 22.92], [0.74, 2.26, 23.89], [0.74, 5.25, 24.26], [2.19, 6.05, 24.84], [0.77, 0.87, 25.03], [0.76, 3.66, 24.82], [2.29, 0.09, 25.52], [3.63, 7.37, 7.51], [5.08, 3.79, 7.33], [5.08, 6.57, 7.45], [3.63, 1.39, 7.63], [5.08, 2.33, 8.04], [5.08, 5.01, 8.41], [3.63, 5.27, 9.36], [5.08, 2.35, 9.79], [3.63, 2.41, 10.74], [3.63, 5.4, 11.1], [5.08, 6.23, 11.54], [3.63, 1.01, 11.76], [3.63, 3.8, 11.76], [5.08, 0.22, 12.25], [3.63, 3.58, 13.48], [5.08, 7.6, 13.96], [5.08, 2.78, 13.98], [3.63, 5.17, 14.18], [5.08, 6.0, 14.63], [5.08, 1.38, 15.01], [3.63, 1.41, 15.95], [5.08, 6.19, 16.36], [3.63, 6.22, 17.31], [3.63, 1.59, 17.68], [5.08, 2.43, 18.13], [3.63, 4.82, 18.33], [3.63, 0.0, 18.35], [5.08, 4.01, 18.83], [3.63, 7.38, 20.06], [5.08, 3.8, 20.55], [5.08, 6.58, 20.56], [3.64, 1.38, 20.72], [5.09, 2.19, 21.2], [5.08, 5.19, 21.59], [3.65, 5.22, 22.57], [5.1, 2.29, 22.92], [3.64, 2.29, 23.86], [3.63, 5.22, 24.3], [5.1, 6.01, 24.96], [3.66, 0.82, 24.73], [3.59, 3.63, 24.95], [5.03, 0.18, 25.61], [4.84, 2.43, 48.69], [1.96, 2.13, 48.2], [3.22, 4.19, 47.66], [0.29, 3.4, 46.62], [4.09, 1.89, 46.36], [4.3, 5.01, 45.57], [2.28, 3.54, 45.14], [5.24, 2.76, 44.26], [3.31, 1.23, 43.88], [3.36, 4.3, 43.01], [1.44, 2.77, 42.68], [4.41, 2.04, 41.78], [5.31, 4.36, 41.41], [2.47, 3.63, 40.51], [0.55, 2.09, 40.18], [3.49, 1.37, 39.27], [4.48, 3.63, 38.94], [1.64, 2.9, 38.04], [5.45, 1.43, 37.68], [2.6, 0.69, 36.78], [3.59, 2.95, 36.45], [0.72, 2.23, 35.53], [4.61, 0.7, 35.21], [4.68, 3.76, 34.31], [2.68, 2.29, 33.94], [5.64, 1.55, 33.04], [3.73, 0.02, 32.71], [3.77, 3.12, 31.86], [1.89, 1.62, 31.35], [4.78, 0.87, 30.6], [5.63, 3.15, 30.24], [2.87, 2.42, 28.73], [3.86, 4.73, 29.03], [3.97, 0.13, 27.79], [5.18, 2.31, 27.62], [2.1, 3.62, 26.19], [1.93, 6.23, 48.69], [4.86, 5.93, 48.2], [0.32, 0.39, 47.66], [3.19, 7.2, 46.62], [1.19, 5.69, 46.36], [1.39, 1.21, 45.57], [5.18, 7.33, 45.14], [2.34, 6.56, 44.26], [0.41, 5.03, 43.88], [0.45, 0.5, 43.01], [4.34, 6.57, 42.68], [1.5, 5.83, 41.78], [2.41, 0.56, 41.41], [5.37, 7.42, 40.51], [3.46, 5.89, 40.18], [0.59, 5.17, 39.27], [1.57, 7.43, 38.94], [4.54, 6.7, 38.04], [2.55, 5.23, 37.68], [5.51, 4.49, 36.78], [0.69, 6.75, 36.45], [3.63, 6.03, 35.53], [1.71, 4.49, 35.21], [1.78, 7.56, 34.31], [5.58, 6.09, 33.94], [2.74, 5.35, 33.04], [0.83, 3.82, 32.71], [0.87, 6.94, 31.83], [4.76, 5.38, 31.47], [1.94, 4.54, 30.6], [2.8, 6.93, 30.18], [0.01, 6.28, 29.35], [0.95, 0.92, 29.08], [0.96, 4.05, 28.22], [2.09, 6.19, 27.73], [5.06, 5.42, 26.98]], "largest_force_eV_per_A": 0.047}, "notes_on_the_results": {"warnings": ["The slab of Si₃N₄ carries a field, by which its levels are put 0.18 eV higher at the interface than in its middle. The values are less sure for that.", "Alone, the slab of Si₃N₄ has states deep in its gap, as a face that isn't fully reconstructed does. Its bare levels, the dipole and the work may therefore be far from a real surface's, and so may the line-up where the crystals hardly bond.", "Alone, the slab of RuGa₂ has states deep in its gap, as a face that isn't fully reconstructed does. Its bare levels, the dipole and the work may therefore be far from a real surface's, and so may the line-up where the crystals hardly bond.", "The joined cell has next to no gap in r²SCAN, so the offsets depend on how the states there are filled.", "The joined cell has rearranged, moving an atom of Ga in RuGa₂ by 2.0 Å, and another search could end elsewhere."]}, "run_times": ["structure search with the learned potential PET-MAD and D3 (156 atoms): 407 s on 16 vCPUs (AMD EPYC).", "r²SCAN+rVV10 potentials and edges of a bulk crystal in our DFT code, 2 runs (6 to 14 atoms): 5 to 7 s each on 16 vCPUs (AMD EPYC).", "HSE06 band edges of a bulk crystal in our DFT code, 2 runs (6 to 14 atoms): 12 to 21 s each on 16 vCPUs (AMD EPYC).", "r²SCAN+rVV10 relaxation of a slab in our DFT code, 3 runs (72 to 156 atoms): 59 to 365 s each on 16 vCPUs (AMD EPYC, Intel Xeon).", "r²SCAN+rVV10 single point of a slab in our DFT code, 3 runs (72 to 156 atoms): 22 to 348 s each on 16 vCPUs (AMD EPYC, Intel Xeon)."]}